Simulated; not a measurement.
{"material": "I4/mcm Ba₃SiO₅(112) on R-3 MgTiO₃(10-14)", "family": "junctions of semiconductors and insulators", "design": {"substrate": "MgTiO3", "film": "Ba3SiO5", "fit": 1}, "method": "One abrupt interface between two stoichiometric slabs in vacuum, at 0 K, with the film strained to the substrate. Indices are on the axes of each space group's standard setting. Each crystal was relaxed beforehand in r²SCAN+rVV10 in VASP. The learned potential PET-MAD ranked its faces and endings, and with D3 chose the arrangement, and but for magnetic metals and some other magnets set the film's thinning and inner displacements and each slab's far face, which DFT holds as they are. r²SCAN+rVV10 in our DFT code (PAW, 480 eV, dipole correction) relaxed up to 6 Å on each side of the interface, and the same atoms of each slab alone, for up to three pairs of endings. The values are those of the pair with the highest work of separation less the cost of its two cuts, which is the potential's less what the bare slabs gain in DFT. That pair's bare film is then compared, by its shape, with a table, made once beforehand, of the substrates that this library's calculations relaxed for the same cut of its face. Here the most like of them lies clearly above the lowest in a cell that tiles this one, of those with no more paired anions. So the film is also started from that lowest slab, strained to fit, and relaxed and run in the same way as the search's. It ends 0.12 J/m² lower, so the work of separation, the film's bare levels and the dipole are that film's. The field that carries the film's band edges to the interface in the joined cell is still fitted with the search's own film. Band edges are those of the unstrained bulk crystals in HSE06, plus any spin–orbit shift, lined up by the atoms' potentials in each slab's middle, and followed to the interface along any field there. The spin–orbit shifts of Ba₃SiO₅ are from r²SCAN in VASP.", "check_against_measurements": {"summary": "The valence offsets were compared with published measurements on 103 pairs, whatever face was measured, and the conduction offsets on 40, many of them derived from measured gaps. They were 0.91 and 0.93 eV off (root mean square). Half of the valence offsets were within 0.38 eV, but 19 missed by over 1 eV, and the worst by 3.9 eV. Sorted afterwards, those with a face that is said to be made neutral by a partly filled plane, or with a warning of a field, did no better than predicting no change, and those with a gap of over 6 eV were about 1.2 eV off. The work and the dipole are unchecked. About a fifth of the library was added after this comparison: most of its magnets, ordered alloys and semimetals, every crystal of over 24 atoms, and those with Pr, Nd or a noble gas.", "properties": {"valence offset": {"bar": "missed, with a mean error in a change of 0.92 eV, against a bar of 0.35 and 1.76 for predicting no change", "least_change_taken_as_resolved": "0.95 eV"}, "conduction offset": {"bar": "missed, with a mean error in a change of 0.70 eV, against a bar of 0.35 and 1.42 for predicting no change", "least_change_taken_as_resolved": "0.95 eV"}}}, "known_limit": "Our DFT code often warns that a k-mesh, which is shifted off Γ, lacks the crystal's symmetry. For 107 bulk crystals with that warning, the HSE06 gaps were within 0.1 eV of VASP's. Its effect on the slabs is untested.", "warnings": ["Nothing tests how far the two crystals would react in time, or whether this interface could be grown. Other faces, endings or oxygen contents can give very different values."], "caution": "Some of these results are doubtful; see the notes after them.", "substrate": {"formula": "MgTiO3", "space_group": "R-3", "lattice_lengths_A": [5.045, 5.045, 13.805], "face": "(10-14)", "cells_in_the_ending": 1, "outer_planes_before_relaxing": "O, O₂ at 0.7 Å, MgTi at 1.1 Å, MgTi at 1.5 Å (the cut goes through a plane of O₂, and leaves it partly filled, with O)", "on_the_relaxed_bare_face": "each element's outermost atom lies at a depth of 0.0 Å for O, 1.0 Å for Ti and 1.1 Å for Mg", "hse06_gap_eV": 5.26, "r2scan_rvv10_gap_without_spin_orbit_coupling_eV": 4.02, "spin_orbit_coupling_included": false, "bare_ionisation_energy_eV": 8.4, "bare_electron_affinity_eV": 3.14}, "film": {"formula": "Ba3SiO5", "space_group": "I4/mcm", "lattice_lengths_A": [7.252, 7.252, 11.241], "face": "(112)", "cells_in_the_ending": 1, "outer_planes_before_relaxing": "Ba₂O, BaO₂ at 1.3 Å, O at 1.6 Å, Si₂O₂ at 1.9 Å (the cut goes through a plane of Ba₄O₂, and leaves it partly filled, with Ba₂O)", "on_the_relaxed_bare_face": "each element's outermost atom lies at a depth of 0.0 Å for Ba, 0.1 Å for O and 1.6 Å for Si", "note": "The lattice lengths are the unstrained crystal's, and the bare levels the strained film's.", "hse06_gap_eV": 4.94, "r2scan_rvv10_gap_without_spin_orbit_coupling_eV": 3.93, "spin_orbit_coupling_included": true, "bare_ionisation_energy_eV": 3.25, "bare_electron_affinity_eV": -1.69}, "fit": "1 cell of Ba₃SiO₅(112) on 2 of MgTiO₃(10-14), with [11-1] along [20-2-1], in 74.9 Å² and 230 atoms; the film is strained by −1.6% and −2.4% in the plane and +1.5% along its normal", "values": {"valence_offset_eV": 3.81, "conduction_offset_eV": 3.49, "work_of_separation_J_per_m2": 0.53, "shortest_distance_across_A": 1.88, "interface_dipole_eV": -1.34, "alignment": "staggered (type II), with the lower conduction edge in MgTiO₃ and the higher valence edge in Ba₃SiO₅"}, "standard_errors": {}, "definitions": {"valence_offset_eV": "The film's valence edge less the substrate's.", "conduction_offset_eV": "The film's conduction edge less the substrate's.", "work_of_separation_J_per_m2": "The energy to part the interface into two relaxed slabs, with the film still strained.", "shortest_distance_across_A": "The shortest distance between an atom of the substrate and one of the film.", "interface_dipole_eV": "How far joining raises the film's levels against the substrate's, from where a common vacuum level puts them."}, "search": ["the learned potential PET-MAD, with D3's dispersion, relaxed 32 placings, and has a work of separation of 0.76 J/m² for this one, against its own bare slabs", "MgTiO₃ ends, before relaxing and in one cell of its face, in O, O₂ at 0.7 Å, MgTi at 1.1 Å, MgTi at 1.5 Å (the cut goes through a plane of O₂, and leaves it partly filled, with O)", "Ba₃SiO₅ ends, before relaxing and in one cell of its face, in Ba₂O, BaO₂ at 1.3 Å, O at 1.6 Å, Si₂O₂ at 1.9 Å (the cut goes through a plane of Ba₄O₂, and leaves it partly filled, with Ba₂O)"], "other_endings": [], "bonding": "shortest distance across 1.88 Å (O–Mg, the film's atom first); contacts within 1.17 times their covalent radii and 0.7 Å of both atoms' shortest: O–Mg 1.3 per nm² at 1.88 Å, Ba–O 6.7 per nm² at 2.85–3.07 Å, Ba–Mg 1.3 per nm² at 3.36 Å, Ba–Ti 1.3 per nm² at 3.53 Å", "structure": {"cell_A": [[0.0, 7.423, 0.0], [-10.089, 0.0, 0.0], [0.0, 0.0, 53.76]], "symbols": "O O O Mg Ti Ti Mg O O O O O O Mg Ti Ti Mg O O O O O O Mg Ti Ti Mg O O O O O O Mg Ti Ti Mg O O O O O O Mg Ti Ti Mg O O O O O O Mg Ti Ti Mg O O O O O O Mg Ti Ti Mg O O O O O O Mg Ti Ti Mg O O O O O O Mg Ti Ti Mg O O O O O O Mg Ti Ti Mg O O O O O O Mg Ti Ti Mg O O O O O O Mg Ti Ti Mg O O O O O O Mg Ti Ti Mg O O O O O O Mg Ti Ti Mg O O O Ba Ba O O O Ba O Si Si O O O Ba O O O Ba Ba Ba Ba O O O Ba O Si Si O O O Ba O O O Ba Ba Ba Ba O O O Ba O Si Si O O O Ba O O O Ba Ba Ba Ba O O O Ba O Si Si O O O Ba O O O Ba Ba Ba Ba O O O Ba O Si Si O O O Ba O O O Ba Ba", "substrate_atoms": 140, "positions_from_the_learned_potential_A": [[-3.53, 0.13, 7.4], [-4.42, 4.9, 8.07], [-0.81, 1.17, 8.04], [-4.96, 2.91, 8.51], [-9.93, 6.67, 8.37], [-2.44, 0.72, 8.69], [-2.63, 4.56, 8.96], [-1.66, 6.3, 9.01], [-3.11, 2.53, 9.07], [-4.04, 7.2, 9.89], [-0.99, 3.64, 10.04], [-1.81, 0.96, 10.77], [-3.36, 4.57, 10.84], [-2.5, 6.42, 11.09], [-2.5, 2.63, 11.08], [-5.04, 4.19, 11.53], [-10.08, 0.45, 11.53], [-4.19, 2.29, 11.8], [-0.7, 5.88, 11.86], [-1.53, 3.23, 12.57], [-3.51, 7.03, 12.75], [-4.35, 4.38, 13.49], [-0.84, 0.55, 13.5], [-5.04, 2.38, 13.8], [-0.0, 6.08, 13.81], [-2.52, 0.18, 14.23], [-2.52, 3.89, 14.24], [-1.68, 5.71, 14.54], [-3.22, 1.89, 14.55], [-4.06, 6.66, 15.29], [-0.98, 3.03, 15.46], [-1.83, 0.38, 16.19], [-3.36, 3.98, 16.21], [-2.52, 5.8, 16.51], [-2.52, 2.09, 16.52], [-5.04, 3.61, 16.94], [-0.0, 7.31, 16.95], [-4.2, 1.72, 17.25], [-0.7, 5.31, 17.26], [-1.54, 2.67, 18.0], [-3.51, 6.46, 18.17], [-4.35, 3.81, 18.9], [-0.84, 7.4, 18.91], [-5.04, 1.81, 19.22], [-0.0, 5.51, 19.23], [-2.52, 7.04, 19.65], [-2.52, 3.32, 19.66], [-1.68, 5.15, 19.96], [-3.22, 1.32, 19.97], [-4.06, 6.07, 20.71], [-0.99, 2.48, 20.9], [-1.84, 7.23, 21.62], [-3.38, 3.41, 21.69], [-2.53, 5.24, 21.92], [-2.52, 1.51, 21.95], [-5.06, 3.06, 22.37], [-0.03, 6.71, 22.32], [-4.24, 1.13, 22.59], [-0.73, 4.74, 22.73], [-1.51, 2.02, 23.4], [-3.56, 5.92, 23.57], [-4.49, 3.17, 24.51], [-0.91, 6.81, 24.47], [-4.94, 1.16, 24.4], [-0.14, 4.95, 24.7], [-2.7, 6.45, 25.07], [-2.99, 2.9, 25.8], [-1.7, 4.52, 25.51], [-3.26, 0.73, 25.45], [-4.04, 5.52, 26.1], [-8.58, 0.13, 7.4], [-9.47, 4.9, 8.07], [-5.86, 1.17, 8.04], [-10.0, 2.91, 8.51], [-4.89, 6.67, 8.37], [-7.49, 0.72, 8.69], [-7.67, 4.56, 8.96], [-6.7, 6.3, 9.01], [-8.16, 2.53, 9.07], [-9.09, 7.2, 9.89], [-6.03, 3.64, 10.04], [-6.85, 0.96, 10.77], [-8.41, 4.57, 10.84], [-7.55, 6.42, 11.09], [-7.55, 2.63, 11.08], [-10.09, 4.19, 11.53], [-5.03, 0.45, 11.53], [-9.24, 2.29, 11.8], [-5.74, 5.88, 11.86], [-6.57, 3.23, 12.57], [-8.55, 7.03, 12.75], [-9.39, 4.38, 13.49], [-5.89, 0.55, 13.5], [-10.09, 2.38, 13.8], [-5.04, 6.08, 13.81], [-7.57, 0.18, 14.23], [-7.57, 3.89, 14.24], [-6.73, 5.71, 14.54], [-8.26, 1.89, 14.55], [-9.11, 6.66, 15.29], [-6.03, 3.03, 15.46], [-6.87, 0.38, 16.19], [-8.41, 3.98, 16.21], [-7.57, 5.8, 16.51], [-7.57, 2.09, 16.52], [-10.09, 3.61, 16.94], [-5.04, 7.31, 16.95], [-9.25, 1.72, 17.25], [-5.74, 5.31, 17.26], [-6.58, 2.67, 18.0], [-8.55, 6.46, 18.17], [-9.39, 3.81, 18.9], [-5.89, 7.4, 18.91], [-10.09, 1.81, 19.22], [-5.04, 5.51, 19.23], [-7.57, 7.04, 19.65], [-7.57, 3.32, 19.66], [-6.73, 5.15, 19.96], [-8.26, 1.32, 19.97], [-9.1, 6.09, 20.7], [-6.04, 2.5, 20.91], [-6.87, 7.24, 21.63], [-8.43, 3.39, 21.69], [-7.58, 5.22, 21.89], [-7.58, 1.51, 21.92], [-0.05, 3.02, 22.38], [-5.06, 6.69, 22.31], [-9.25, 1.12, 22.65], [-5.77, 4.75, 22.75], [-6.59, 2.06, 23.44], [-8.6, 5.91, 23.52], [-9.5, 3.17, 24.47], [-5.93, 6.85, 24.57], [-10.06, 1.16, 24.52], [-5.17, 4.95, 24.76], [-7.76, 6.44, 25.01], [-7.65, 2.75, 24.98], [-6.8, 4.54, 25.42], [-8.24, 0.75, 25.42], [-9.12, 5.55, 26.05], [-0.6, 2.54, 46.22], [-6.34, 5.41, 46.36], [-8.2, 3.36, 46.11], [-1.8, 4.58, 45.12], [-4.42, 4.56, 45.24], [-3.01, 7.0, 45.23], [-3.03, 2.2, 45.06], [-3.13, 3.78, 44.64], [-8.19, 3.75, 44.53], [-5.7, 7.23, 44.88], [-0.54, 0.42, 44.94], [-8.09, 5.37, 44.36], [-8.15, 0.52, 44.28], [-9.54, 3.14, 43.82], [-6.94, 3.07, 43.74], [-3.21, 3.79, 42.99], [-5.66, 5.37, 42.69], [-0.56, 5.4, 42.76], [-4.99, 1.67, 42.89], [-1.32, 1.7, 42.71], [-3.11, 6.91, 42.48], [-6.87, 0.33, 41.57], [-9.48, 0.34, 41.58], [-8.17, 2.85, 41.31], [-8.19, 5.46, 41.15], [-8.18, 7.07, 40.87], [-3.13, 7.08, 40.84], [-0.61, 3.36, 40.86], [-5.65, 3.36, 40.86], [-3.15, 1.26, 40.54], [-3.14, 3.84, 40.33], [-4.44, 6.38, 40.16], [-1.82, 6.37, 40.17], [-8.17, 7.24, 39.24], [-0.62, 1.33, 38.93], [-5.65, 1.34, 38.93], [-10.0, 5.04, 38.93], [-6.35, 5.05, 38.93], [-8.18, 2.85, 38.63], [-1.83, 3.72, 37.71], [-4.45, 3.72, 37.7], [-3.13, 6.26, 37.53], [-3.12, 1.41, 37.33], [-3.13, 3.01, 37.03], [-8.17, 3.03, 36.99], [-5.65, 6.73, 37.01], [-0.61, 6.74, 37.01], [-8.19, 4.63, 36.69], [-8.18, 7.21, 36.49], [-9.48, 2.33, 36.31], [-6.86, 2.32, 36.32], [-3.13, 3.19, 35.4], [-5.66, 4.7, 35.09], [-0.6, 4.71, 35.09], [-4.95, 0.99, 35.09], [-1.31, 1.0, 35.09], [-3.13, 6.23, 34.78], [-6.87, 7.09, 33.87], [-9.49, 7.1, 33.85], [-8.17, 2.2, 33.69], [-8.16, 4.79, 33.48], [-8.18, 6.39, 33.17], [-3.14, 6.4, 33.14], [-0.63, 2.71, 33.27], [-5.65, 2.72, 33.26], [-3.13, 0.58, 32.85], [-3.15, 3.17, 32.64], [-4.45, 5.7, 32.46], [-1.84, 5.69, 32.47], [-8.19, 6.56, 31.54], [-0.65, 0.61, 31.13], [-5.69, 0.67, 31.29], [-9.96, 4.34, 31.38], [-6.33, 4.39, 31.09], [-8.12, 2.21, 31.08], [-1.8, 2.94, 30.08], [-4.37, 3.02, 30.11], [-3.14, 5.56, 29.76], [-3.21, 0.71, 29.5], [-3.12, 2.32, 29.34], [-8.15, 2.27, 29.43], [-5.65, 6.22, 29.36], [-0.61, 5.82, 29.38], [-8.23, 3.87, 29.08], [-8.35, 6.53, 28.67], [-9.49, 1.53, 28.88], [-6.87, 1.5, 28.84], [-3.05, 2.72, 27.73], [-0.46, 3.73, 27.94], [-5.07, 0.35, 27.66]], "relaxed_positions_A": [[-3.53, 0.13, 7.4], [-4.42, 4.9, 8.07], [-0.81, 1.17, 8.04], [-4.96, 2.91, 8.51], [-9.93, 6.67, 8.37], [-2.44, 0.72, 8.69], [-2.63, 4.56, 8.96], [-1.66, 6.3, 9.01], [-3.11, 2.53, 9.07], [-4.04, 7.2, 9.89], [-0.99, 3.64, 10.04], [-1.81, 0.96, 10.77], [-3.36, 4.57, 10.84], [-2.5, 6.42, 11.09], [-2.5, 2.63, 11.08], [-5.04, 4.19, 11.53], [-10.08, 0.45, 11.53], [-4.19, 2.29, 11.8], [-0.7, 5.88, 11.86], [-1.53, 3.23, 12.57], [-3.51, 7.03, 12.75], [-4.35, 4.38, 13.49], [-0.84, 0.55, 13.5], [-5.04, 2.38, 13.8], [0.0, 6.08, 13.81], [-2.52, 0.18, 14.23], [-2.52, 3.89, 14.24], [-1.68, 5.71, 14.54], [-3.22, 1.89, 14.55], [-4.06, 6.66, 15.29], [-0.98, 3.03, 15.46], [-1.83, 0.38, 16.19], [-3.36, 3.98, 16.21], [-2.52, 5.8, 16.51], [-2.52, 2.09, 16.52], [-5.04, 3.61, 16.94], [0.0, 7.31, 16.95], [-4.2, 1.72, 17.25], [-0.7, 5.31, 17.26], [-1.54, 2.67, 18.0], [-3.51, 6.46, 18.17], [-4.35, 3.81, 18.9], [-0.84, 7.4, 18.91], [-5.04, 1.81, 19.22], [0.0, 5.51, 19.23], [-2.52, 7.04, 19.65], [-2.52, 3.32, 19.66], [-1.68, 5.15, 19.96], [-3.22, 1.32, 19.97], [-4.07, 6.08, 20.69], [-0.99, 2.48, 20.88], [-1.84, 7.22, 21.6], [-3.39, 3.41, 21.67], [-2.54, 5.23, 21.93], [-2.5, 1.52, 21.95], [-5.06, 3.04, 22.38], [-0.04, 6.72, 22.35], [-4.23, 1.14, 22.61], [-0.72, 4.73, 22.72], [-1.49, 2.01, 23.36], [-3.56, 5.9, 23.54], [-4.5, 3.18, 24.52], [-0.89, 6.81, 24.39], [-4.84, 1.17, 24.47], [-0.1, 4.98, 24.71], [-2.67, 6.4, 25.05], [-3.24, 3.48, 26.09], [-1.65, 4.61, 25.57], [-3.26, 0.58, 25.49], [-4.05, 5.38, 26.07], [-8.58, 0.13, 7.4], [-9.47, 4.9, 8.07], [-5.86, 1.17, 8.04], [-10.0, 2.91, 8.51], [-4.89, 6.67, 8.37], [-7.49, 0.72, 8.69], [-7.67, 4.56, 8.96], [-6.7, 6.3, 9.01], [-8.16, 2.53, 9.07], [-9.09, 7.2, 9.89], [-6.03, 3.64, 10.04], [-6.85, 0.96, 10.77], [-8.41, 4.57, 10.84], [-7.55, 6.42, 11.09], [-7.55, 2.63, 11.08], [-10.09, 4.19, 11.53], [-5.03, 0.45, 11.53], [-9.24, 2.29, 11.8], [-5.74, 5.88, 11.86], [-6.57, 3.23, 12.57], [-8.55, 7.03, 12.75], [-9.39, 4.38, 13.49], [-5.89, 0.55, 13.5], [-10.09, 2.38, 13.8], [-5.04, 6.08, 13.81], [-7.57, 0.18, 14.23], [-7.57, 3.89, 14.24], [-6.73, 5.71, 14.54], [-8.26, 1.89, 14.55], [-9.11, 6.66, 15.29], [-6.03, 3.03, 15.46], [-6.87, 0.38, 16.19], [-8.41, 3.98, 16.21], [-7.57, 5.8, 16.51], [-7.57, 2.09, 16.52], [-10.09, 3.61, 16.94], [-5.04, 7.31, 16.95], [-9.25, 1.72, 17.25], [-5.74, 5.31, 17.26], [-6.58, 2.67, 18.0], [-8.55, 6.46, 18.17], [-9.39, 3.81, 18.9], [-5.89, 7.4, 18.91], [-10.09, 1.81, 19.22], [-5.04, 5.51, 19.23], [-7.57, 7.04, 19.65], [-7.57, 3.32, 19.66], [-6.73, 5.15, 19.96], [-8.26, 1.32, 19.97], [-9.11, 6.09, 20.7], [-6.03, 2.49, 20.9], [-6.87, 7.24, 21.61], [-8.43, 3.39, 21.67], [-7.59, 5.22, 21.91], [-7.58, 1.51, 21.94], [-0.05, 3.03, 22.39], [-5.06, 6.71, 22.33], [-9.24, 1.12, 22.66], [-5.78, 4.74, 22.72], [-6.59, 2.06, 23.43], [-8.59, 5.92, 23.52], [-9.5, 3.19, 24.45], [-5.92, 6.85, 24.53], [-10.1, 1.18, 24.55], [-5.22, 4.97, 24.7], [-7.76, 6.47, 25.02], [-7.66, 2.75, 24.99], [-6.83, 4.55, 25.38], [-8.26, 0.78, 25.4], [-9.1, 5.58, 26.06], [-0.58, 2.54, 46.26], [-6.32, 5.41, 46.41], [-8.18, 3.36, 46.15], [-1.78, 4.58, 45.17], [-4.4, 4.56, 45.28], [-2.99, 7.0, 45.27], [-3.01, 2.21, 45.11], [-3.11, 3.78, 44.68], [-8.17, 3.76, 44.57], [-5.68, 7.23, 44.93], [-0.52, 0.43, 44.99], [-8.07, 5.37, 44.4], [-8.13, 0.52, 44.32], [-9.51, 3.15, 43.87], [-6.92, 3.08, 43.79], [-3.19, 3.79, 43.04], [-5.64, 5.38, 42.74], [-0.54, 5.4, 42.81], [-4.97, 1.68, 42.94], [-1.3, 1.7, 42.75], [-3.09, 6.91, 42.53], [-6.85, 0.33, 41.61], [-9.46, 0.34, 41.62], [-8.15, 2.86, 41.36], [-8.17, 5.46, 41.19], [-8.16, 7.07, 40.92], [-3.11, 7.08, 40.88], [-0.59, 3.36, 40.9], [-5.63, 3.37, 40.9], [-3.12, 1.26, 40.58], [-3.11, 3.84, 40.38], [-4.41, 6.38, 40.2], [-1.8, 6.37, 40.21], [-8.15, 7.24, 39.28], [-0.6, 1.33, 38.98], [-5.63, 1.34, 38.98], [-9.98, 5.04, 38.98], [-6.33, 5.06, 38.98], [-8.16, 2.86, 38.67], [-1.81, 3.72, 37.76], [-4.42, 3.73, 37.74], [-3.11, 6.26, 37.58], [-3.1, 1.42, 37.37], [-3.11, 3.02, 37.07], [-8.15, 3.03, 37.04], [-5.63, 6.74, 37.06], [-0.59, 6.74, 37.06], [-8.17, 4.63, 36.73], [-8.16, 7.21, 36.53], [-9.46, 2.33, 36.36], [-6.84, 2.32, 36.37], [-3.11, 3.19, 35.44], [-5.64, 4.71, 35.13], [-0.58, 4.71, 35.13], [-4.93, 0.99, 35.13], [-1.29, 1.0, 35.13], [-3.11, 6.23, 34.83], [-6.85, 7.09, 33.91], [-9.47, 7.1, 33.9], [-8.15, 2.21, 33.73], [-8.14, 4.79, 33.53], [-8.16, 6.39, 33.22], [-3.12, 6.41, 33.19], [-0.59, 2.67, 33.23], [-5.64, 2.71, 33.25], [-3.11, 0.58, 32.87], [-3.13, 3.18, 32.73], [-4.42, 5.71, 32.5], [-1.82, 5.7, 32.49], [-8.18, 6.56, 31.58], [-0.61, 0.63, 31.24], [-5.67, 0.67, 31.37], [-9.94, 4.33, 31.42], [-6.32, 4.38, 31.17], [-8.07, 2.21, 31.09], [-1.78, 2.93, 30.14], [-4.36, 2.98, 30.24], [-3.11, 5.55, 29.9], [-3.2, 0.71, 29.5], [-3.12, 2.33, 29.43], [-8.12, 2.25, 29.45], [-5.6, 6.18, 29.37], [-0.61, 5.74, 29.33], [-8.2, 3.84, 29.07], [-8.33, 6.5, 28.75], [-9.47, 1.49, 28.94], [-6.85, 1.47, 28.83], [-3.12, 2.82, 27.84], [-0.44, 3.65, 27.96], [-5.01, 0.31, 27.71]], "largest_force_eV_per_A": 0.026}, "notes_on_the_results": {"warnings": ["MgTiO₃'s bare levels, and so the dipole, are those of its partly filled plane, and may be far from a real surface's. So may the line-up, where the crystals hardly bond.", "Ba₃SiO₅'s bare levels, and so the dipole, are those of its partly filled plane, and may be far from a real surface's. So may the line-up, where the crystals hardly bond.", "The joined cell has rearranged, moving an atom of Mg in MgTiO₃ by 1.4 Å, and another search could end elsewhere.", "Alone, the slab of Ba₃SiO₅ has rearranged, moving an atom of Ba by 3.2 Å. Its bare levels are that slab's, and the work is measured against it.", "The joined cell is the search's own, and wasn't started again from the lower bare film, so it may not be the lowest. A lower one would have a higher work, and could have another line-up and dipole.", "The comparison with measurements had each search's own bare slabs and joined cell, so it doesn't test a work that is found this way."]}, "run_times": ["structure search with the learned potential PET-MAD and D3 (230 atoms): 674 s on 16 vCPUs (AMD EPYC).", "r²SCAN+rVV10 potentials and edges of a bulk crystal in our DFT code, 2 runs (10 to 18 atoms): 5 to 9 s each on 16 vCPUs (AMD EPYC).", "HSE06 band edges of a bulk crystal in our DFT code, 2 runs (10 to 18 atoms): 7 to 22 s each on 16 vCPUs (AMD EPYC, Intel Xeon).", "r²SCAN+rVV10 relaxation of a slab in our DFT code, 3 runs (90 to 230 atoms): 55 to 459 s each on 16 vCPUs (AMD EPYC).", "r²SCAN+rVV10 single point of a slab in our DFT code, 3 runs (90 to 230 atoms): 90 to 363 s each on 16 vCPUs (AMD EPYC, Intel Xeon).", "r²SCAN+rVV10 relaxation of the film that starts from the table's slab in our DFT code (90 atoms): 101 s on 16 vCPUs (Intel Xeon).", "r²SCAN+rVV10 single point of the film that starts from the table's slab in our DFT code (90 atoms): 48 s on 16 vCPUs (Intel Xeon).", "HSE06 band edges of MgTiO₃, at listed points and over the zone, in our DFT code (10 atoms): 13 s on 16 vCPUs (AMD EPYC).", "HSE06 band edges of Ba₃SiO₅, at listed points and over the zone, in our DFT code (18 atoms): 20 s on 16 vCPUs (AMD EPYC)."]}